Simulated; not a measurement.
{"formula": "Sr2Y2Sn2O", "space_group": "I4/mmm", "property": "Bader charges", "method": {"name": "r²SCAN, with Bader's analysis of the density", "program": "our DFT code", "known_error": "In our tests on over 100 crystals, our DFT code's and VASP's mean charges of an element differed by 0.01 e in the median, and by about 0.3 e at most, in perchlorates, where our DFT code's match a calculation with all the electrons."}, "notes": ["A Bader charge is not an oxidation state: in a salt it's usually smaller, and in an alloy it also counts how the atoms share the space.", "Our own script averages the atoms' charges, and gives any maximum of the density on a bond between two like atoms of a non-metal or metalloid to those atoms.", "Electrons between the atoms, as in an electride, count as an atom's unless the density has a maximum there.", "The values leave out spin–orbit coupling."], "caution": "The crystal's structure or ground state is in some doubt; see the notes after the results.", "values": {"mean_charges_e": {"Sr": 1.37, "Y": 1.66, "Sn": -2.26, "O": -1.54}, "mean_basin_volumes_Å3": {"Sr": 22.1, "Y": 16.5, "Sn": 52.3, "O": 15.5}}, "structure": {"cell": {"a": 4.763, "c": 17.395}, "sites": [["Sr", "4e", 0, 0, 0.1721], ["Y", "4c", 0, 0.5, 0], ["Sn", "4e", 0, 0, 0.3738], ["O", "2a", 0, 0, 0]], "relaxed_in": "r²SCAN", "starting_structure": "a guess, made by putting other elements into another crystal's structure, and relaxing or resizing it with learned potentials"}, "ground_state": {"method": "r²SCAN", "program": "our DFT code", "energy_above_hull_meV_per_atom": 0, "magnetic_order": "none"}, "notes_on_the_results": {"notes": ["The remaining notes are on the crystal's structure and ground state.", "The ground state's bands, in r²SCAN, touch or overlap only slightly, and that functional can close a real gap."]}, "run_times": {"this_property": ["Our DFT code, r²SCAN single point with Bader charges (7 atoms, 512 k-points): 21 s on 4 vCPUs (AMD EPYC)."]}}